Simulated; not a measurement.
{"title": "Electromigration barriers: the Si vacancy in Zr2Si", "crystal": {"formula": "Zr2Si", "structure": "CuAl2 type", "space group": "I4/mcm (140)", "r²SCAN conventional cell's edges in Å, and its angles": [6.629, 6.629, 5.298, 90.0, 90.0, 90.0]}, "method": "Plane-wave PAW DFT in our DFT code, in a periodic cell of 96 sites, at the perfect crystal's lattice at 0 K, with no spin–orbit coupling or zero-point energy. The learned potential PET-MAD proposed the starting structures, and gives none of the values. Structures and vibrations are r²SCAN's, without spin, with 0.25 eV of Gaussian smearing and k-points about 0.24 Å⁻¹ apart. Energies are single points on an interpolated mesh that is three times as fine, extrapolated from 0.15 eV of smearing to none, each with a search for lower electronic and magnetic states at 0.34 Å⁻¹. PBEsol and RPBE take those structures, scaled to their own volumes of the crystal. The smooth cutoff's middle is 360 eV in r²SCAN and 360 eV in the others. Each energy is corrected to zero pressure, by r²SCAN's stress and bulk modulus.", "lab_check": "This method missed its lab check. The main method differed from the measured values of 12 energies of vacancies' formation and migration by 12% on average; 5 elements' activation energies of self-diffusion by 3% on average; 5 elements' diffusion coefficients at high temperatures by a factor of 6.9 on average (all too low); 7 tracers' activation energies in compounds by 27% on average (5 too high); and 4 tracers' diffusion coefficients in compounds by a factor of 110 on average (all too low). Those are in Al, Co, Cu, Mo, MoSi2, Ni2Si, Ni3Al, NiAl, TiAl and W, and we found no firm value for Ru, Rh or Ir. Only the compounds' tracers were outside our limits. Compounds were taken as exactly stoichiometric, though a slight excess of one element can move their energies by more than these misses.", "our_tests": "In r²SCAN, in five or six crystals of high symmetry, cells of over twice the size moved 24 single defects' formation energies by 2% on average (0.13 eV at most), and 10 vacancies' barriers by 2% (0.08 eV). One of those cells' 9 searches for an interstitial missed its lowest form, by 0.2 eV. Denser k-points moved such energies by under 1% on average, and prefactors by up to threefold. A second search, on another potential, repeated 20 of 20 defects' barriers, and VASP's single points differed on 13 by under 1% on average (0.04 eV at most). A search can still miss a lower form or route. ", "about": "As this defect travels it carries 1 Si atom the other way. A migration barrier is the highest saddle of the lowest route found on which the defect advances without end, over the lowest form that has the same atoms, which needn't lie on that route. How much it carries depends on its number too, so the activation energy adds its formation energy, with atoms taken from or given to the bulk. That is an effective energy at 300 °C, with the chemical potentials that the bulk's single defects set at the exact composition. Rates are from classical harmonic transition-state theory, with the forms in equilibrium with each other, and are poor for barriers under about 0.15 eV. All methods use r²SCAN's vibrations of all the free atoms, in which any mode under 1.0 THz counts as that, but for a saddle's unstable one. Diffusion is that of a walk on the listed hops. A hop with no prefactor of its own takes that of r²SCAN's limiting one, and a form with no vibrations of its own takes the entropy of r²SCAN's lowest. The walk's count of parallel paths can be threefold off. The temperatures stand for a working chip, an accelerated test and the hottest step in making its wiring, at zero pressure. The current's force isn't calculated here. Lengths are in Å, volumes in Å³, charges in e and moments in μB. Bader charges are rough, and are left out where the program found their basins unstable.", "search": {"about": "The potential tried hops of near atoms of either element into an empty site, and of two in a chain where one alone fell back. The defect had to stay within about 5 Å across, with at most three further misplaced atoms or empty sites. It sought no saddle over 7 eV. r²SCAN screened the likely hops by single points, and refined the lowest routes by climbing-image elastic bands.", "on the potential": {"forms": 6, "elastic bands": 14}, "in r²SCAN": {"single points": 5, "relaxations": 1, "elastic bands": 2}}, "effective formation energy of its lowest form, eV": {"r²SCAN": 2.51, "PBEsol": 2.44, "RPBE": 2.3, "spread": "0.21 eV, or 9% of their mean size"}, "supercell": [[0.0, 13.2574, 0.0], [-13.2574, 0.0, 0.0], [-6.6287, 6.6287, 10.5964]], "perfect crystal, in r²SCAN": {"Si": {}, "Zr": {}}, "forms, with energies over each method's lowest": [{"form": 1, "energy, eV": {"r²SCAN": 0.0, "PBEsol": 0.0, "RPBE": 0.0}, "in r²SCAN": {"parts": [{"part": "Si vacancy", "neighbours": {"Si": "2 at 2.71", "Zr": "8 at 2.81"}, "neighbours in the perfect cell": {"Si": "2 at 2.65", "Zr": "8 at 2.83"}}], "structure": {"elements, in order": "Si31Zr64", "positions": [[-6.6282, 13.2573, 4.0307], [-13.2575, 13.2574, 1.3245], [-13.2573, 13.2574, 3.9707], [-9.9382, 3.3104, 3.9683], [-9.9444, 16.5702, 6.6228], [-6.6287, 6.6288, 1.3246], [-6.6286, 6.6287, 3.971], [-3.3183, 3.3101, 3.9686], [-16.5731, 16.5734, 6.6229], [-13.2574, 6.6287, 1.3245], [-13.2574, 6.6286, 3.9627], [-13.2573, 6.6285, 6.6331], [-13.2576, 6.6287, 9.2152], [-9.9387, 9.9475, 3.9683], [-9.9417, 9.9415, 6.6228], [-6.6288, 6.6286, 6.6229], [-6.6289, 6.6287, 9.2748], [-3.3188, 9.9472, 3.9685], [-16.5703, 9.9447, 6.6224], [-16.5676, 9.9386, 9.277], [-9.9287, 3.3002, 1.3247], [-13.2573, 13.2574, 6.6226], [-13.2574, 13.2574, 9.2745], [-9.9479, 9.9391, 9.2772], [-3.3285, 3.3002, 1.3243], [-6.6286, 13.2574, 6.6123], [-6.6287, 13.2574, 9.2828], [-16.5673, 16.5756, 9.2769], [-9.9289, 9.9572, 1.3245], [-9.9473, 16.5763, 9.2772], [-3.3288, 9.9573, 1.3248], [-5.5972, 4.3427, 0.0005], [-4.3925, 1.044, -0.0213], [-5.5847, 2.2372, 2.6702], [-4.3917, 12.2136, 2.6704], [-12.2075, 4.3571, 0.0048], [-10.9713, 1.0319, 0.0006], [-12.2091, 2.2679, 2.6474], [-10.9709, 12.2258, 2.6483], [-8.8963, 7.6773, 2.6472], [-7.6602, 4.3427, 2.6486], [-8.8963, 5.5818, 5.2962], [-7.6746, 15.5328, 5.3101], [-5.5849, 11.0206, -0.0207], [-4.3611, 7.6771, 0.002], [-5.5972, 8.9151, 2.6491], [-4.361, 5.5802, 2.6474], [-2.2718, 7.6784, 2.6443], [-14.3071, 4.357, 2.6442], [-15.5277, 5.5854, 5.2873], [-14.3044, 15.5251, 5.2963], [-12.2091, 10.9898, 0.0018], [-10.9856, 7.6784, 0.0047], [-12.2075, 8.9004, 2.6443], [-10.9857, 5.579, 2.6444], [-12.2101, 10.9897, 5.296], [-10.987, 7.672, 5.2868], [-12.2116, 8.9041, 7.9354], [-10.9823, 5.5821, 7.9357], [-8.8649, 14.3013, 2.6703], [-7.6725, 11.021, 2.6701], [-8.9037, 12.2109, 5.3099], [-7.6763, 8.8997, 5.2917], [-5.5827, 10.9819, 5.31], [-4.3611, 7.6756, 5.2963], [-5.5816, 8.8963, 7.9493], [-17.6149, 5.5814, 7.9541], [-2.2864, 14.2892, 2.6483], [-14.3056, 10.9897, 2.6472], [-15.5285, 12.2101, 5.2914], [-14.3005, 8.899, 5.2867], [-15.5251, 14.3042, 7.949], [-14.3051, 10.9865, 7.9536], [-8.8962, 5.5804, 0.0016], [-7.6724, 2.237, -0.0211], [-12.2139, 4.3581, 5.2869], [-10.986, 14.3049, 5.2915], [-12.2098, 15.5286, 7.9538], [-10.9898, 12.2106, 7.9492], [-8.899, 14.3008, 7.9585], [-7.6722, 10.987, 7.9587], [-2.2718, 5.5791, 0.0048], [-1.0484, 2.2679, 0.0016], [-5.581, 4.3576, 5.2918], [-4.3534, 14.3041, 5.3102], [-5.5854, 15.5278, 7.9586], [-17.6157, 12.2141, 7.9585], [-15.5325, 7.6753, 7.9353], [-14.3034, 17.6108, 7.9355], [-8.8661, 12.2134, -0.0214], [-7.6606, 8.9148, 0.0002], [-8.9, 7.6762, 7.9541], [-7.6759, 17.6183, 7.9494], [-2.2867, 12.2258, 0.0007], [-1.0499, 8.9004, 0.0047]]}}}], "hops, with energies likewise": [{"hop": 1, "from form": 1, "to form": 1, "moves": ["Si goes 2.76 Å along about ⟨001⟩, from Si's site to Si's site"], "saddle, eV": {"r²SCAN": 1.61, "PBEsol": 1.62, "RPBE": 1.52}, "r²SCAN Vineyard prefactor from form 1, THz": 22.0}, {"hop": 2, "from form": 1, "to form": 1, "moves": ["Si goes 4.65 Å along about ⟨1-10⟩, from Si's site to Si's site"], "saddle, eV": {"r²SCAN": 5.61, "PBEsol": 5.7, "RPBE": 5.27}, "r²SCAN Vineyard prefactor from form 1, THz": 38.0}], "directions": {"in the basal plane": {"the hops in one period of r²SCAN's route, each in some orientation and sense": [2, 2], "limiting hop": {"r²SCAN": 2, "PBEsol": 2, "RPBE": 2}, "migration barrier, eV": {"r²SCAN": 5.61, "PBEsol": 5.7, "RPBE": 5.27, "spread": "0.43 eV, or 8% of their mean size"}, "activation energy, with its formation, eV": {"r²SCAN": 8.12, "PBEsol": 8.14, "RPBE": 7.57, "spread": "0.57 eV, or 7% of their mean size"}, "r²SCAN migration volume": 20.1, "rates": {"r²SCAN unstable mode, i THz": 1.5, "r²SCAN Vineyard prefactor from form 1, in the fixed cell, THz": 38.0, "prefactor with thermal expansion, as used, THz": 3400.0, "log10 of the passages over one such saddle each way, per second, over the number of defects in the lowest form": {"100 °C": {"r²SCAN": -60.3, "PBEsol": -61.5, "RPBE": -55.6, "spread": 5.9}, "300 °C": {"r²SCAN": -33.8, "PBEsol": -34.6, "RPBE": -30.8, "spread": 3.8}, "400 °C": {"r²SCAN": -26.5, "PBEsol": -27.2, "RPBE": -23.9, "spread": 3.3}}}, "log10 of the defect's own diffusion coefficient at 300 °C, in cm²/s": {"r²SCAN": -48.5, "PBEsol": -49.3, "RPBE": -45.4}, "limiting saddle, in r²SCAN": {"moving atoms": [{"element": "Si", "off the straight line": 1.6, "neighbours": {"Zr": "1 at 2.33, 2 at 2.46, 1 at 2.60, 1 at 2.70"}}], "structure": {"elements, in order": "Si31Zr64", "positions": [[-6.6444, 13.2615, 4.0259], [-13.2612, 13.2567, 1.3244], [-13.252, 13.249, 3.9594], [-9.9389, 3.2987, 4.0259], [-9.9518, 16.55, 6.6236], [-6.643, 6.607, 1.3396], [-6.6082, 6.7038, 4.0467], [-3.2392, 3.3349, 4.0467], [-16.5567, 16.546, 6.6443], [-13.2514, 6.6089, 1.3258], [-13.2534, 6.606, 3.9534], [-13.2416, 6.5714, 6.5928], [-13.2352, 6.492, 9.1221], [-9.9516, 9.9485, 3.9594], [-9.9554, 9.9492, 6.6196], [-6.6545, 6.6438, 6.6443], [-6.657, 6.627, 9.2859], [-3.3371, 9.9471, 3.9534], [-16.6291, 9.9589, 6.5928], [-16.7085, 9.9653, 9.122], [-7.1521, 2.7908, 1.331], [-13.2512, 13.2451, 6.6196], [-13.2771, 13.2196, 9.3027], [-9.9809, 9.9234, 9.3027], [-3.3361, 3.3001, 1.3396], [-6.6505, 13.2488, 6.6236], [-6.6407, 13.2479, 9.2986], [-16.5736, 16.5434, 9.2859], [-9.9438, 9.9393, 1.3244], [-9.9526, 16.5598, 9.2986], [-3.3343, 9.9491, 1.3258], [-5.5784, 4.3647, -0.0065], [-4.5537, 1.0751, 0.0246], [-5.3841, 2.2084, 2.9391], [-4.3935, 12.2012, 2.6691], [-12.2234, 4.346, -0.0105], [-11.0228, 1.0445, -0.031], [-12.186, 2.2586, 2.665], [-10.9657, 12.2348, 2.6308], [-8.9146, 7.6646, 2.6541], [-7.7347, 4.5589, 2.939], [-8.9205, 5.6132, 5.3661], [-7.6641, 15.5365, 5.3533], [-5.5971, 10.9771, -0.0105], [-4.3755, 7.6649, 0.0184], [-5.6081, 8.9206, 2.6361], [-4.3627, 5.5804, 2.7026], [-2.274, 7.6691, 2.6399], [-14.2799, 4.335, 2.6361], [-15.514, 5.5696, 5.2869], [-14.2793, 15.4956, 5.3093], [-12.2175, 10.983, 0.0039], [-10.974, 7.6276, 0.0174], [-12.2161, 8.8852, 2.6411], [-10.9993, 5.5496, 2.6691], [-12.2205, 10.98, 5.285], [-11.0045, 7.6747, 5.2868], [-12.2025, 8.8764, 7.8863], [-10.9749, 5.552, 7.9364], [-8.8317, 14.3688, 2.6137], [-7.6845, 11.0145, 2.665], [-8.9125, 12.2129, 5.3014], [-7.7049, 8.9212, 5.3093], [-5.6141, 10.987, 5.2905], [-4.3735, 7.6865, 5.2869], [-5.6508, 8.8942, 7.9152], [-17.6581, 5.5424, 7.9622], [-2.2785, 14.2859, 2.6541], [-14.3153, 10.9844, 2.6411], [-15.5258, 12.196, 5.2868], [-14.313, 8.8876, 5.2588], [-15.5193, 14.2707, 7.9777], [-14.3241, 10.998, 7.8863], [-8.868, 5.3894, 0.0246], [-7.9644, 1.9788, -0.6967], [-12.2135, 4.329, 5.2905], [-10.9876, 14.288, 5.3014], [-12.2064, 15.4997, 7.9712], [-10.9993, 12.2012, 7.9544], [-8.906, 14.2945, 7.9734], [-7.7008, 10.9941, 7.9712], [-2.2781, 5.5676, 0.0184], [-1.0616, 2.2676, 0.0115], [-5.5628, 4.3803, 5.3414], [-4.3299, 14.28, 5.3661], [-5.5915, 15.5128, 7.9828], [-17.6485, 12.2256, 7.9364], [-15.623, 7.5775, 7.7457], [-14.3063, 17.5497, 7.9153], [-8.8986, 12.1777, -0.031], [-7.6755, 8.8815, 0.0115], [-8.9298, 7.6812, 7.9777], [-7.6877, 17.609, 7.9828], [-2.3155, 12.2265, 0.0174], [-1.0541, 8.889, 0.0178]]}}}, "along c": {"the hops in one period of r²SCAN's route, each in some orientation and sense": [1, 1], "limiting hop": {"r²SCAN": 1, "PBEsol": 1, "RPBE": 1}, "migration barrier, eV": {"r²SCAN": 1.61, "PBEsol": 1.62, "RPBE": 1.52, "spread": "0.10 eV, or 6% of their mean size"}, "activation energy, with its formation, eV": {"r²SCAN": 4.12, "PBEsol": 4.05, "RPBE": 3.82, "spread": "0.30 eV, or 7% of their mean size"}, "r²SCAN migration volume": 3.3, "rates": {"r²SCAN unstable mode, i THz": 5.4, "r²SCAN Vineyard prefactor from form 1, in the fixed cell, THz": 22.0, "prefactor with thermal expansion, as used, THz": 47.0, "log10 of the passages over one such saddle each way, per second, over the number of defects in the lowest form": {"100 °C": {"r²SCAN": -8.0, "PBEsol": -8.2, "RPBE": -6.8, "spread": 1.4}, "300 °C": {"r²SCAN": -0.4, "PBEsol": -0.6, "RPBE": 0.3, "spread": 0.9}, "400 °C": {"r²SCAN": 1.6, "PBEsol": 1.6, "RPBE": 2.3, "spread": 0.7}}}, "log10 of the defect's own diffusion coefficient at 300 °C, in cm²/s": {"r²SCAN": -15.6, "PBEsol": -15.7, "RPBE": -14.8}, "limiting saddle, in r²SCAN": {"moving atoms": [{"element": "Si", "off the straight line": 0.0, "neighbours": {"Zr": "4 at 2.65"}}], "structure": {"elements, in order": "Si31Zr64", "positions": [[-6.6287, 13.2573, 2.6492], [-13.2574, 13.2574, 1.3171], [-13.2574, 13.2574, 3.9811], [-9.959, 3.3384, 3.9905], [-9.9401, 16.5695, 6.607], [-6.6287, 6.6287, 1.3171], [-6.6287, 6.6287, 3.981], [-3.2903, 3.3303, 3.9905], [-16.574, 16.5689, 6.607], [-13.2574, 6.6287, 1.319], [-13.2574, 6.6287, 3.9792], [-13.2574, 6.6287, 6.6556], [-13.2574, 6.6287, 9.2482], [-9.9671, 9.9271, 3.9904], [-9.9408, 9.946, 6.607], [-6.6287, 6.6287, 6.6272], [-6.6287, 6.6287, 9.2674], [-3.2984, 9.919, 3.9905], [-16.5746, 9.9453, 6.607], [-16.5689, 9.9408, 9.2876], [-9.959, 3.3383, 1.3077], [-13.2574, 13.2574, 6.6272], [-13.2574, 13.2574, 9.2675], [-9.9453, 9.9402, 9.2876], [-3.2904, 3.3303, 1.3078], [-6.6287, 13.2574, 6.6465], [-6.6287, 13.2574, 9.2391], [-16.5695, 16.5746, 9.2876], [-9.9671, 9.9271, 1.3077], [-9.9459, 16.574, 9.2876], [-3.2983, 9.919, 1.3077], [-5.5943, 4.3508, 0.0044], [-4.3955, 1.0438, 0.0308], [-5.5346, 2.4158, 2.6492], [-4.2127, 12.1632, 2.6491], [-12.2194, 4.3695, -0.0094], [-10.9795, 1.0343, 0.0043], [-12.2184, 2.2747, 2.6491], [-11.0113, 12.194, 2.6491], [-8.9034, 7.6677, 2.6491], [-7.6921, 4.3826, 2.6491], [-8.9002, 5.5883, 5.3037], [-7.6726, 15.4907, 5.2674], [-5.5849, 11.0241, 0.0307], [-4.3572, 7.6692, -0.0055], [-5.5653, 8.8748, 2.6491], [-4.354, 5.5897, 2.6491], [-2.2637, 7.6663, 2.6491], [-14.2951, 4.3649, 2.6491], [-15.5165, 5.5908, 5.3075], [-14.2979, 15.5289, 5.3036], [-12.2169, 10.9859, -0.0055], [-10.9983, 7.6667, -0.0094], [-12.2198, 8.8925, 2.6491], [-10.9937, 5.591, 2.6491], [-12.217, 10.9859, 5.3036], [-10.9983, 7.6667, 5.3075], [-12.2084, 8.9043, 7.9541], [-10.9818, 5.5797, 7.9541], [-9.0447, 14.3515, 2.6492], [-7.7228, 10.8415, 2.6491], [-8.862, 12.2136, 5.2676], [-7.6631, 8.9066, 5.2938], [-5.5849, 11.0243, 5.2674], [-4.3572, 7.6692, 5.3036], [-5.5785, 8.9041, 7.9387], [-17.6107, 5.5785, 7.9559], [-2.2461, 14.3208, 2.6491], [-14.2964, 10.9827, 2.6491], [-15.5353, 12.223, 5.2938], [-14.2953, 8.8879, 5.3075], [-15.5328, 14.3076, 7.9387], [-14.3076, 10.982, 7.9559], [-8.9002, 5.5882, -0.0055], [-7.6725, 2.2333, 0.0307], [-12.2195, 4.3696, 5.3075], [-10.9795, 14.2918, 5.2938], [-12.2072, 15.5328, 7.9559], [-10.982, 12.2072, 7.9387], [-8.9043, 14.3064, 7.9405], [-7.6777, 10.9818, 7.9405], [-2.2592, 5.5907, -0.0094], [-1.0405, 2.2715, -0.0054], [-5.5944, 4.3508, 5.2938], [-4.3954, 14.3012, 5.2676], [-5.5797, 15.533, 7.9405], [-17.6105, 12.2084, 7.9405], [-15.533, 7.6777, 7.9541], [-14.3064, 17.6105, 7.9541], [-8.8619, 12.2136, 0.0307], [-7.663, 8.9066, 0.0043], [-8.9041, 7.6789, 7.9559], [-7.6789, 17.6107, 7.9387], [-2.2779, 12.2231, 0.0044], [-1.0379, 8.8878, -0.0094]]}}}}, "for reference, copper's vacancy, calculated alike": {"migration barrier, eV": {"r²SCAN": 0.81, "PBEsol": 0.82, "RPBE": 0.69}, "activation energy, with its formation, eV": {"r²SCAN": 1.96, "PBEsol": 2.07, "RPBE": 1.68}}, "doubts": ["Some of these results are doubtful; see the notes after them."], "notes_on_the_results": {"doubts": ["The potential's search left paths untried or unsettled that might be lower in the basal plane."]}, "run_times": ["r²SCAN relaxation of the crystal, and its stresses in each functional, in our DFT code (6 atoms): 81 s on 16 vCPUs (AMD EPYC).", "r²SCAN relaxation in our DFT code, 2 runs (95 to 96 atoms): 6 to 10 s each on one H200.", "r²SCAN single point, with a search for lower electronic states, in our DFT code, 4 runs (95 to 96 atoms): 17 to 19 s each on one H200.", "PBEsol single point, with a search for lower electronic states, in our DFT code, 4 runs (95 to 96 atoms): 13 s each on one H200.", "RPBE single point, with a search for lower electronic states, in our DFT code, 4 runs (95 to 96 atoms): 13 to 17 s each on one H200.", "r²SCAN vibrations in our DFT code, 5 runs (95 to 96 atoms): 10 to 258 s each on one H200.", "search for forms and paths on a learned potential (95 atoms): 324 s on 16 vCPUs (Intel Xeon).", "r²SCAN single points on proposed structures in our DFT code (95 atoms): 11 s on one H200.", "r²SCAN climbing-image elastic band in our DFT code, 2 runs (95 atoms): 25 s each on one H200."]}